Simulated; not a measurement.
{"formula": "Fr3NbF8", "space_group": "I-42m", "property": "relaxed structure and formation energy", "method": {"name": "r²SCAN", "program": "dft", "known_error": "On oxides and halides in our tests, it missed measured formation enthalpies by 0.07 eV per atom and volumes by 1% on average."}, "notes": ["A learned potential took the relaxation's first steps, and DFT finished it. No distortion of lower symmetry was looked for, except any that an order of spins or orbitals brings, so the crystal may be unstable against one.", "The values with spin–orbit coupling rest on a further run, with no atom moved. All the others leave it out.", "The hull is built from a list of measured and predicted phases of these elements, in the same method. Most of those were relaxed by a learned potential and then loosely by DFT, which in a few left the potential's cell as it was.", "A label such as Fr1 counts that element's sites, in the structure's order.", "The formation energy is relative to bcc Fr (a calculated form, as the solid has never been made), bcc Nb and F₂ molecules.", "Our list of phases has no other structure of this formula, so none was compared.", "Nearly all the compounds of Fr from which the hull is built are copies of like elements' compounds, so a missing competing phase is likelier than usual.", "Francium has no stable isotope, so this crystal is radioactive.", "The gap of a halide in r²SCAN is typically 25 to 35% too narrow, by our tests."], "values": {"formation_energy_eV_per_atom": -3.238, "energy_above_hull_meV_per_atom": 0, "band_gap_eV": 4.6, "gap_is_direct": false, "least_direct_gap_eV": 4.62, "density_g_per_cm3": 6.21, "volume_Å3_per_atom": 20.37, "magnetic_order": "none", "formation_energy_with_spin_orbit_eV_per_atom": -3.239, "band_gap_with_spin_orbit_eV": 4.57, "least_direct_gap_with_spin_orbit_eV": 4.57, "dimensions_of_bonding": 3, "is_polar": false, "nearest_neighbours_Å": {"Nb–F": 2.0, "Fr–F": 2.99}, "neighbours": {"Fr1": "8 F (4 at 3.19 and 4 at 3.28 Å)", "Fr2": "8 F (4 at 2.99 and 4 at 3.17 Å) [4 more F at 3.92 Å]", "Nb": "8 F (4 at 2.00 and 4 at 2.04 Å) [NbF₈ triangular dodecahedron]", "F1": "1 Nb at 2.04 Å and 3 Fr (2 at 2.99 and 1 at 3.19 Å)", "F2": "1 Nb at 2.00 Å and 3 Fr (2 at 3.17 and 1 at 3.28 Å)"}, "lowest_mixture_of_other_formulas": [{"formula": "Fr2NbF7", "space_group": "C2/c", "share_of_atoms": 0.833, "formation_energy_eV_per_atom": -3.322, "structure_is_by_analogy": true}, {"formula": "FrF", "space_group": "Fm-3m", "share_of_atoms": 0.167, "formation_energy_eV_per_atom": -2.761, "structure_is_by_analogy": true}], "energy_above_that_mixture_meV_per_atom": -10}, "structure": {"cell": {"a": 7.283, "c": 9.216}, "sites": [["Fr", "2a", 0, 0, 0], ["Fr", "4d", 0, 0.5, 0.25], ["Nb", "2b", 0, 0, 0.5], ["F", "8i", 0.1157, 0.1157, 0.3206], ["F", "8i", 0.1863, 0.1863, 0.5623]], "relaxed_in": "r²SCAN", "before_relaxation": {"source": "a guess, made by putting other elements into another crystal's structure, with its cell estimated from like compounds, by learned potentials and a fit to DFT's volumes", "space_group": "I-42m", "cell": {"a": 7.191, "c": 9.487}, "sites": [["Fr", "2a", 0, 0, 0], ["Fr", "4d", 0, 0.5, 0.25], ["Nb", "2b", 0, 0, 0.5], ["F", "8i", 0.1187, 0.1187, 0.3233], ["F", "8i", 0.1928, 0.1928, 0.5619]]}}, "notes_on_the_results": {"notes": ["The relaxed crystal is itself among the listed phases, one built by analogy with a form of Cs₃NbF₈.", "No moments survive from a start with parallel spins.", "The band gap is indirect, from Γ to the zone-boundary point k = (0, 0, 1). The least direct gap lies at the zone-boundary point k = (0, 0, 1). Here k is in the reciprocal axes of the conventional cell."]}, "run_times": {"relaxation_and_ground_state": ["The learned potential PET-MAD, first guess at the structure, which DFT may not use (12 atoms): 12 s on 4 vCPUs (AMD EPYC).", "r²SCAN single point, 3 runs (12 atoms): from 8 s (3×3×3 k-mesh) to 35 s (192 k-points) on 4 vCPUs, summing to 78 s.", "r²SCAN relaxation (12 atoms, 45 k-points, 6 steps): 41 s on 4 vCPUs (AMD EPYC).", "r²SCAN single point with band energies, 2 runs (12 atoms, 75 k-points): 20 s (bands at 12 k-points) and 29 s (bands at 37 k-points) on 4 vCPUs (AMD EPYC).", "r²SCAN+SOC single point with band energies (12 atoms, 3×3×3 k-mesh, bands at 10 k-points): 25 s on 16 vCPUs (AMD EPYC).", "Together these used 19 vCPU-minutes."]}}